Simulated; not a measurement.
{"property": "local vibrational modes of a defect", "host": "bixbyite In₂O₃", "formula": "In2O3", "defect": "Cl on a site of O", "symbol": "Cl_O", "charge": "+1", "space_group_of_the_host": "Ia-3", "series": ["Local modes of an atom on a site of O in bixbyite In₂O₃", "Local modes of Cl_O in bixbyite In₂O₃, by charge", "Local modes of Cl_O(+1) across hosts"], "method": "Every value is calculated by DFT, and not measured, in the plane-wave PAW program VASP 6.6.1, and is in the meta-GGA r²SCAN unless it's under another method's name. The cell has 80 sites, on the lattice of r²SCAN in our DFT code, with one mean-value k-point, a cutoff of 500 eV and the PAW files Cl_GW, In_d and O_GW_new. Its charge has a uniform background, and its forces no correction for that. Each run began with a rough one in PBEsol, from neutral atoms, whose mismatch in charge can set off a BRMIX warning there. The form and spin that it starts from were the lowest at this charge in HSE06, in a search of many sites, shapes and spins in our DFT code, in which this charge is stable for some Fermi levels. That leaves out states whose carrier spreads into the host's bands. Such a search misses a lower form in about 4% of cases. r²SCAN relaxed that start, and moved the light atom (Cl#1) by ±0.02 Å along three axes. The other force constants began as the perfect supercell's in r²SCAN, with guessed springs for new bonds. Those that a local mode needs were then calculated, by further moves along it, until at least 95% of it lay along calculated moves. That analysis is by our own code. To compare methods, the screened hybrid HSE06 and the GGAs PBEsol and RPBE were each set to relax the defect in that cell, and to move one light atom there along its stiffest axis. All keep that one lattice. Each method's own would change its values. There is no dispersion term, spin–orbit coupling, temperature or zero-point expansion of the lattice.", "lab_check": "For modes of heavier atoms, r²SCAN passed a check against 45 measured lines in semiconductors, with none in an oxide. It found no mode for one. Its harmonic values of the rest were 2.0% off on average and 9% at worst, and its changes between defects in one host were 8% off, with the right sign in 269 of the 270 that were over 3%. HSE06 was about 2% off, and PBEsol and RPBE 3 to 4% too low. Over both H and heavier atoms, 45 isotope shifts were 4.6% off. Most of the measured lines were read in abstracts, reviews and tables, and no mode in a gap of the host's bands was among them.", "known_error": "In 95 defects in oxides, nitrides and other crystals with wide gaps, a cell of about twice this size changed local modes by 0.5% on average and 2.6% at most, but for one that relaxed otherwise. A 2×2×2 k-mesh changed those of about 120 defects by 0.2% on average and 3% at most. Harder PAW files at 950 eV changed 115 defects' modes by 0.5% on average and 7% at most. Moving every atom changed three defects' by at most 0.2%. A mode near a band's edge can count as local in one cell and not in another, and one can be missed if it's weakly localised, above all in a gap, or if it lies mostly on a displaced neighbour. Under 1,000 cm⁻¹ HSE06's values, which come from its forces, are now and then rough. ", "definitions": "A local mode here lies outside the perfect crystal's phonon bands (over 1% above their top, or in a gap and 2.5% clear of them), and has at least 30% of its kinetic energy on the light atoms and their neighbours. The defect's other atoms may have modes of their own, which are given apart, and only where they were calculated and lie over 2% above the bands. The point group is that of the atoms within about 3 Å of the defect, to 0.05 Å. Modes that it makes degenerate are given as one, at their mean, since the cell's shape and its k-points can split them, and can lower the point group too. Wavenumbers are harmonic unless they're called anharmonic, and are for each element's commonest isotope. Whether a mode shows in infrared absorption or Raman scattering isn't calculated. A light atom's force constants and own wavenumbers are with every other atom held, along its three principal axes, and aren't lines of a spectrum. Its quartiles are those of the wavenumbers among which its kinetic energy along that axis is shared once all atoms move. Inside the host's bands these are rough, since they rest mostly on the perfect crystal's force constants, and are no sharp lines. A small v is a vacancy.", "notes": ["The perfect host's force constants were calculated with the PAW file In_d_GW in place of In_d."], "structure_in_r²SCAN": {"shape": "One Cl lies 0.32 Å from a 4-fold site of O, with 4 In at 2.40 to 2.64 Å and 6 O at 2.74 to 3.10 Å.", "point_group": "C1", "atoms_Å": {"Cl#1": "0.000 0.000 0.000", "In#2": "-1.027 -1.953 -0.942", "In#3": "1.874 1.428 -0.807", "In#4": "-0.621 1.447 1.964", "In#5": "1.727 -1.357 1.466", "O#6": "-2.036 -0.220 -1.815", "O#7": "0.717 2.667 0.591", "O#8": "0.317 -2.848 0.610", "O#9": "0.685 -0.151 2.884"}, "largest_force_left_eV/Å": 0.007}, "electrons_in_r²SCAN": {"net_spin_μB": 0, "least_gap_within_one_spin_at_the_k_point_eV": 2.61, "energies_of_other_net_spins_above_it_unrelaxed_eV": {"2 μB": 2.59}}, "top_of_the_host's_phonon_bands_in_r²SCAN": "628 cm⁻¹, from the force constants of a perfect cell of 160 sites. Those lack the long-range field of the longest longitudinal optical waves, which may lie higher, or in a gap. Without that field a gap among the optical bands can also close, and a mode in it then isn't listed.", "local_modes": "In r²SCAN none was found about Cl#1, whose motion is shared among the host's own modes, or only weakly localised.", "light_atoms_in_r²SCAN": [{"atom": "Cl#1", "neighbours_Å": {"In#2": 2.4, "In#3": 2.49, "In#4": 2.517, "In#5": 2.641, "O#6": 2.736, "O#7": 2.825, "O#8": 2.93, "O#9": 2.968}, "principal_axes": [{"axis": "-0.46 -0.80 -0.39", "force_constant_eV/Å²": 18.3, "own_wavenumber_cm⁻¹": 377, "quartiles_cm⁻¹": [320, 370, 430]}, {"axis": "-0.45 -0.17 0.88", "force_constant_eV/Å²": 7.0, "own_wavenumber_cm⁻¹": 233, "quartiles_cm⁻¹": [180, 240, 240]}, {"axis": "-0.77 0.57 -0.28", "force_constant_eV/Å²": 6.06, "own_wavenumber_cm⁻¹": 217, "quartiles_cm⁻¹": [180, 180, 220]}]}], "own_wavenumber_of_Cl#1_along_its_stiffest_axis": {"by_method_cm⁻¹": {"r²SCAN": 377, "HSE06": 373, "PBEsol": 365, "RPBE": 375}, "methods'_range_as_%_of_their_mean": 3.3}, "bonds_by_method_Å": {"mean from Cl#1 to In#2 and In#3": {"r²SCAN": 2.445, "HSE06": 2.444, "PBEsol": 2.445, "RPBE": 2.449}}, "host_crystal": {"primitive_cell_Å": ["5.0785 5.0785 5.0785", "5.0785 -5.0785 -5.0785", "-5.0785 5.0785 -5.0785"], "supercell_matrices": {"80 sites": [[1, 0, 1], [0, 1, 1], [-1, -1, 0]]}}, "run_times": ["r²SCAN relaxation, force constants and local modes, in VASP, in the small cell (80 atoms): 1,066 s on 16 vCPUs (AMD EPYC).", "HSE06 relaxation and displacements, in VASP, in the small cell (80 atoms): 2,092 s on 32 vCPUs (AMD EPYC).", "PBEsol relaxation and displacements, in VASP, in the small cell (80 atoms): 258 s on 16 vCPUs (Intel Xeon).", "RPBE relaxation and displacements, in VASP, in the small cell (80 atoms): 255 s on 16 vCPUs (AMD EPYC).", "r²SCAN single point at another spin, in VASP, in the small cell (80 atoms): 269 s on 16 vCPUs (Intel Xeon)."]}